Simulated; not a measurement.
{"title": "Ordered monolayers of R–PO(OH)₂ (R = butyl) on bare Pt(111)", "method": "Plane-wave PAW DFT in VASP 6.6.1, at 0 K with no vibrations. rev-vdW-DF2 relaxed the structures, and r²SCAN+rVV10, optB88-vdW and BEEF-vdW are single points on those. The three vdW-DFs use VASP's recommended PAW datasets at 500 eV, and r²SCAN+rVV10 harder ones at 600 eV. The single points have real-space projectors, a dipole correction and on a metal a finer mesh of k-points than the relaxations. Smearing is Gaussian, of 0.15 eV on a metal and otherwise 0.03, and energies are extrapolated to none. At each density, rigid molecules with extended chains were packed from random starts, the learned potential PET-MAD-S with D3 relaxed and varied the best of those, and DFT relaxed the lowest few. The free molecule is the lowest of up to four conformers, with its chain extended.", "known_errors": "This kind of calculation missed our marks against measured monolayers, each of which was compared at its measured density, or else at the one with the lowest energy per molecule. For 33 layers the change of work function was off by 0.5 to 0.6 eV (69 to 87%, by the functional), mostly too negative, which is about as poor as guessing one value. Only 8 of those were measured from a clean face, and there rev-vdW-DF2 was off by 0.4 eV (56%). The tilts of 22 were off by 23° (109%), mostly too large. The thicknesses of 13 were off by 18%, and the densities of 18 by 19%, both mostly too small. The energies are unchecked. A second, harder search of 55 random layers found a packing over 0.1 eV lower for 3 of them, by up to 0.3 eV (16%). It moved their changes of work function, which depend strongly on the packing, by about 0.14 eV (12%) on average, and by up to 1.6 eV. Finer k-points moved 16 layers' energies by at most 0.02 eV (0.3% on average). The layer is a perfect crystal with at most three molecules in its cell, on a flat face. So small a cell can space the heads unevenly, which overstates a layer's crowding. A real layer has disordered chains, domains and pinholes, and may rebuild the face, as thiolates do on Cu, Ag and Au by binding adatoms. The search started from the stated form of the head, with acidic protons free to move, so another form may be lower. No barrier to forming the layer, or to its falling apart, was calculated. The energies leave out the entropy that a gas loses on binding, and any solvent, so they don't by themselves say which density forms. ", "face": {"name": "bare Pt(111)", "made": "The slab was cut from the bulk crystal, with 4 atomic layers. The lowest 2 are held at the bulk's places. It keeps the lattice constants of r²SCAN+rVV10, and was relaxed again in each layer's own cell."}, "molecule": {"formula": "C₄H₁₁O₃P", "smiles": "OP(=O)(O)CCCC", "R": "butyl"}, "equation": "R–PO(OH)₂ → RPO₃* + H₂", "notation": "* marks what is on the face, and a negative energy is downhill from the clean face and the gas. A tilt is from the face's normal, and the thickness runs from the clean face's highest atom to each molecule's highest, both other than H, and is averaged over the cell's molecules. The change of work function is that of the vacuum level over the face, against that under the slab.", "layers": [{"molecules_per_nm²": 5.0, "area_per_molecule_Å²": 20.0, "molecules_in_the_cell": 1, "k_points": "10×10", "energy_of_the_equation_per_molecule_eV": {"rev-vdW-DF2": -0.07, "r²SCAN+rVV10": -0.3, "optB88-vdW": -0.26, "BEEF-vdW": 0.62}, "energy_per_area_in_rev-vdW-DF2_eV_per_nm²": -0.4, "change_of_work_function_eV": {"rev-vdW-DF2": -1.79, "r²SCAN+rVV10": -1.66, "optB88-vdW": -1.7, "BEEF-vdW": -1.56}, "work_function_of_the_clean_slab_eV": {"rev-vdW-DF2": 5.99, "r²SCAN+rVV10": 5.84, "optB88-vdW": 5.99, "BEEF-vdW": 5.92}, "tilt_of_each_tail_degrees": [38], "thickness_Å": 7.2, "gauche_bonds_within_the_cell's_tails": 0, "each_molecule's_bonds_to_the_face_Å": ["O–Pt 2.06, O–Pt 2.06, O–Pt 2.08"], "packings_relaxed_with_the_potential": 59, "DFT's_other_packings_above_it_eV_per_molecule": [0.01, 0.06]}, {"molecules_per_nm²": 4.28, "area_per_molecule_Å²": 23.4, "molecules_in_the_cell": 2, "k_points": "4×9", "energy_of_the_equation_per_molecule_eV": {"rev-vdW-DF2": -0.12, "r²SCAN+rVV10": -0.33, "optB88-vdW": -0.29, "BEEF-vdW": 0.47}, "energy_per_area_in_rev-vdW-DF2_eV_per_nm²": -0.5, "change_of_work_function_eV": {"rev-vdW-DF2": -1.61, "r²SCAN+rVV10": -1.49, "optB88-vdW": -1.53, "BEEF-vdW": -1.37}, "work_function_of_the_clean_slab_eV": {"rev-vdW-DF2": 5.99, "r²SCAN+rVV10": 5.84, "optB88-vdW": 5.99, "BEEF-vdW": 5.92}, "tilt_of_each_tail_degrees": [46, 39], "thickness_Å": 7.0, "gauche_bonds_within_the_cell's_tails": 0, "each_molecule's_bonds_to_the_face_Å": ["O–Pt 2.06, O–Pt 2.07, O–Pt 2.08", "O–Pt 2.07, O–Pt 2.08, O–Pt 2.08"], "packings_relaxed_with_the_potential": 80, "DFT's_other_packings_above_it_eV_per_molecule": [0.02, 0.15]}, {"molecules_per_nm²": 3.75, "area_per_molecule_Å²": 26.7, "molecules_in_the_cell": 1, "k_points": "8×9", "energy_of_the_equation_per_molecule_eV": {"rev-vdW-DF2": -0.08, "r²SCAN+rVV10": -0.28, "optB88-vdW": -0.25, "BEEF-vdW": 0.45}, "energy_per_area_in_rev-vdW-DF2_eV_per_nm²": -0.3, "change_of_work_function_eV": {"rev-vdW-DF2": -1.43, "r²SCAN+rVV10": -1.33, "optB88-vdW": -1.37, "BEEF-vdW": -1.2}, "work_function_of_the_clean_slab_eV": {"rev-vdW-DF2": 5.99, "r²SCAN+rVV10": 5.85, "optB88-vdW": 6.0, "BEEF-vdW": 5.92}, "tilt_of_each_tail_degrees": [50], "thickness_Å": 6.6, "gauche_bonds_within_the_cell's_tails": 0, "each_molecule's_bonds_to_the_face_Å": ["O–Pt 2.07, O–Pt 2.07, O–Pt 2.09"], "packings_relaxed_with_the_potential": 77, "DFT's_other_packings_above_it_eV_per_molecule": [0.03, 0.05]}], "between_the_densities": {"molecules_per_nm²_with_the_lowest_energy_per_molecule": {"rev-vdW-DF2": 4.28, "r²SCAN+rVV10": 4.28, "optB88-vdW": 4.28, "BEEF-vdW": 3.75}, "one_density_is_within_0.05_eV_of_the_lowest_in_every_method": true, "energy_of_each_added_molecule_eV": {"from 3.75 to 4.28 per nm²": {"rev-vdW-DF2": -0.4, "r²SCAN+rVV10": -0.6, "optB88-vdW": -0.6, "BEEF-vdW": 0.6}, "from 4.28 to 5.00 per nm²": {"rev-vdW-DF2": 0.2, "r²SCAN+rVV10": -0.2, "optB88-vdW": -0.1, "BEEF-vdW": 1.5}}, "note": "An added molecule's energy is a small difference between two layers, which magnifies their errors several times."}, "structure_of_one_layer": {"molecules_per_nm²": 5.0, "cell_Å": [[-4.163, 2.404, 0.0], [0.0, -4.807, 0.0], [0.0, 0.0, 36.0]], "atoms_Å": ["Pt -1.39 -0.80 1.00 held", "Pt 0.00 -1.60 3.27 held", "Pt -2.77 0.00 5.57", "Pt -1.40 -0.81 7.83", "Pt -2.78 1.60 1.00 held", "Pt -1.39 0.80 3.27 held", "Pt -4.16 2.40 5.52", "Pt -2.76 -3.21 7.85", "Pt 0.00 -3.21 1.00 held", "Pt -2.78 -1.60 3.27 held", "Pt -1.39 -2.40 5.57", "Pt -4.16 -0.78 7.84", "O 1.28 -0.74 9.92", "P -0.01 0.01 10.36", "O -1.29 -0.74 9.89", "O -0.01 1.49 9.89", "C -0.09 0.05 12.15", "C 1.01 0.86 12.83", "C 0.70 1.08 14.31", "C 1.76 1.90 15.05", "H -0.12 -0.99 12.51", "H -1.08 0.49 12.37", "H 1.12 1.83 12.31", "H 1.98 0.34 12.71", "H -0.28 1.59 14.40", "H 0.57 0.10 14.81", "H 2.74 1.39 15.04", "H 1.48 2.06 16.11", "H 1.89 2.89 14.59"]}, "run_times": ["rev-vdW-DF2 relaxation of a molecule in VASP, with the learned potential PET-MAD-S choosing the steps, 4 runs (19 atoms): 325 to 1,616 s each on 32 vCPUs (AMD EPYC).", "single points of a molecule in VASP, in rev-vdW-DF2, optB88-vdW, BEEF-vdW (19 atoms): 177 s on 32 vCPUs (Intel Xeon).", "single points of a molecule in VASP, in r²SCAN+rVV10 (19 atoms): 283 s on 32 vCPUs (AMD EPYC).", "rev-vdW-DF2 relaxation of a molecule in VASP, with the learned potential PET-MAD-S choosing the steps (2 atoms): 160 s on 8 vCPUs (AMD EPYC).", "single points of a molecule in VASP, in rev-vdW-DF2, optB88-vdW, BEEF-vdW (2 atoms): 206 s on 8 vCPUs (AMD EPYC).", "single points of a molecule in VASP, in r²SCAN+rVV10 (2 atoms): 183 s on 8 vCPUs (AMD EPYC).", "search over packings with the learned potential PET-MAD-S and D3, 2 runs (29 to 33 atoms): 134 to 190 s each on 16 vCPUs (Intel Xeon).", "rev-vdW-DF2 relaxation in VASP, with the learned potential PET-MAD-S choosing the steps, 14 runs (12 to 33 atoms): 447 to 3,145 s each on 16 vCPUs (AMD EPYC, Intel Xeon).", "single points in VASP, in rev-vdW-DF2, optB88-vdW, BEEF-vdW, 8 runs (12 to 33 atoms): 1,459 to 5,466 s each on 16 vCPUs (AMD EPYC, Intel Xeon).", "single points in VASP, in r²SCAN+rVV10, 6 runs (12 to 62 atoms): 1,723 to 8,009 s each on 32 vCPUs (AMD EPYC, Intel Xeon).", "single points in VASP, in rev-vdW-DF2, with spin, 2 runs (29 to 33 atoms): 686 to 1,174 s each on 16 vCPUs (AMD EPYC).", "search over packings with the learned potential PET-MAD-S and D3 (62 atoms): 217 s on 32 vCPUs (Intel Xeon).", "rev-vdW-DF2 relaxation in VASP, with the learned potential PET-MAD-S choosing the steps, 3 runs (62 atoms): 1,375 to 2,650 s each on 32 vCPUs (AMD EPYC).", "single points in VASP, in rev-vdW-DF2, optB88-vdW, BEEF-vdW, 2 runs (62 atoms): 2,628 to 5,913 s each on 32 vCPUs (AMD EPYC).", "single points in VASP, in rev-vdW-DF2, with spin (62 atoms): 1,760 s on 32 vCPUs (Intel Xeon)."]}